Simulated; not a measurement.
{"formula": "SrAl2Te4", "space_group": "P4/nbm", "property": "infrared spectrum", "method": {"name": "r²SCAN+rVV10, from the harmonic vibrations at Γ and the Born charges, with the response to a field in r²SCAN", "program": "dft", "known_error": "In our tests of r²SCAN on 200 measured infrared and Raman lines of 41 crystals, half of the frequencies were within 1.6% and nine in ten within 7%, soft ones worst, but no intensity was compared with a measurement."}, "notes": ["By symmetry, the optical modes are 2A1g + B1g + 4B2g + 6Eg, seen in Raman spectra alone; 4A2u + 5Eu, seen in infrared spectra alone; and A1u + 2A2g + 2B1u + B2u, seen in neither.", "Only a few kinds of bond are examined in naming a mode's motion, so it may also stretch others.", "The lines are at their harmonic, transverse frequencies. Stability away from Γ wasn't calculated. Intensities are areas, averaged over directions and for a mole of the formula as it's written. A relative one has the largest as 100, and is null where symmetry forbids the line. Brackets give the direction of the field that is absorbed. Only the main shares of the kinetic energy are given.", "The values leave out spin–orbit coupling.", "The remaining notes are on the crystal's structure and ground state.", "The gap in r²SCAN+rVV10 is typically 20 to 30% too narrow, by our tests.", "With spin–orbit coupling a gap in r²SCAN+rVV10 is usually too narrow, so it needn't be nearer the real one than the gap without."], "values": {"infrared_active_lines": 9, "strongest_line_cm-1": 288, "its_intensity_km_per_mol": 942, "total_intensity_km_per_mol": 1955, "highest_polar_longitudinal_frequency_cm-1": 370, "lines": [{"frequency_cm-1": 43, "symmetry": "A2g", "relative_intensity": null, "raman_active": false, "kinetic_energy": "Sr 51%, Te 49%"}, {"frequency_cm-1": 56, "symmetry": "B2u", "relative_intensity": null, "raman_active": false, "kinetic_energy": "Te 100%"}, {"frequency_cm-1": 60, "symmetry": "Eg", "relative_intensity": null, "raman_active": true, "kinetic_energy": "Te 74%"}, {"frequency_cm-1": 67, "symmetry": "B2g", "relative_intensity": null, "raman_active": true, "kinetic_energy": "Te 89%"}, {"frequency_cm-1": 75, "symmetry": "Eu (⊥ c)", "relative_intensity": 0, "raman_active": false, "kinetic_energy": "Te 87%"}, {"frequency_cm-1": 76, "symmetry": "A2u (∥ c)", "relative_intensity": 4, "raman_active": false, "kinetic_energy": "Sr 75%, Te 22%"}, {"frequency_cm-1": 77, "symmetry": "B1g", "relative_intensity": null, "raman_active": true, "kinetic_energy": "Te 100%"}, {"frequency_cm-1": 78, "symmetry": "Eu (⊥ c)", "relative_intensity": 4, "raman_active": false, "kinetic_energy": "Te 65%, Sr 28%"}, {"frequency_cm-1": 82, "symmetry": "Eg", "relative_intensity": null, "raman_active": true, "kinetic_energy": "Te 74%, Sr 20%"}, {"frequency_cm-1": 84, "symmetry": "Eg", "relative_intensity": null, "raman_active": true, "kinetic_energy": "Te 95%"}, {"frequency_cm-1": 86, "symmetry": "A2g", "relative_intensity": null, "raman_active": false, "kinetic_energy": "Te 51%, Sr 49%"}, {"frequency_cm-1": 89, "symmetry": "A1u", "relative_intensity": null, "raman_active": false, "kinetic_energy": "Te 100%"}, {"frequency_cm-1": 105, "symmetry": "Eg", "relative_intensity": null, "raman_active": true, "kinetic_energy": "Sr 65%, Te 31%"}, {"frequency_cm-1": 110, "symmetry": "Eu (⊥ c)", "relative_intensity": 24, "raman_active": false, "kinetic_energy": "Sr 55%, Te 45%"}, {"frequency_cm-1": 116, "symmetry": "A2u (∥ c)", "relative_intensity": 0, "raman_active": false, "kinetic_energy": "Te 84%"}, {"frequency_cm-1": 116, "symmetry": "B2g", "relative_intensity": null, "raman_active": true, "kinetic_energy": "Te 91%"}, {"frequency_cm-1": 123, "symmetry": "B1u", "relative_intensity": null, "raman_active": false, "kinetic_energy": "Te 100%"}, {"frequency_cm-1": 134, "symmetry": "A1g", "relative_intensity": null, "raman_active": true, "kinetic_energy": "Te 100%"}, {"frequency_cm-1": 149, "symmetry": "A1g", "relative_intensity": null, "raman_active": true, "kinetic_energy": "Te 100%"}, {"frequency_cm-1": 149, "symmetry": "B1u", "relative_intensity": null, "raman_active": false, "kinetic_energy": "Te 100%"}, {"frequency_cm-1": 263, "symmetry": "Eg", "relative_intensity": null, "raman_active": true, "kinetic_energy": "Al 87%", "motion": "stretches Al–Te"}, {"frequency_cm-1": 263, "symmetry": "Eu (⊥ c)", "relative_intensity": 2, "raman_active": false, "kinetic_energy": "Al 89%", "motion": "stretches Al–Te"}, {"frequency_cm-1": 288, "symmetry": "B2g", "relative_intensity": null, "raman_active": true, "kinetic_energy": "Al 89%", "motion": "stretches Al–Te"}, {"frequency_cm-1": 288, "symmetry": "A2u (∥ c)", "relative_intensity": 100, "raman_active": false, "kinetic_energy": "Al 90%", "motion": "stretches Al–Te"}, {"frequency_cm-1": 311, "symmetry": "Eu (⊥ c)", "relative_intensity": 73, "raman_active": false, "kinetic_energy": "Al 86%", "motion": "stretches Al–Te"}, {"frequency_cm-1": 334, "symmetry": "Eg", "relative_intensity": null, "raman_active": true, "kinetic_energy": "Al 87%", "motion": "stretches Al–Te"}, {"frequency_cm-1": 352, "symmetry": "B2g", "relative_intensity": null, "raman_active": true, "kinetic_energy": "Al 91%", "motion": "stretches Al–Te"}, {"frequency_cm-1": 370, "symmetry": "A2u (∥ c)", "relative_intensity": 0, "raman_active": false, "kinetic_energy": "Al 93%", "motion": "stretches Al–Te"}]}, "structure": {"origin_choice": 2, "cell": {"a": 8.291, "c": 6.71}, "sites": [["Sr", "2a", 0.25, 0.25, 0], ["Al", "2c", 0.75, 0.25, 0], ["Al", "2d", 0.75, 0.25, 0.5], ["Te", "8m", 0.077, 0.923, 0.2495]], "relaxed_in": "r²SCAN+rVV10", "starting_structure": "a guess, made by putting other elements into another crystal's structure, and relaxing or resizing it with learned potentials"}, "ground_state": {"method": "r²SCAN+rVV10", "program": "dft", "energy_above_hull_meV_per_atom": 0, "magnetic_order": "none"}, "notes_on_the_results": {"notes": ["The Born charges, as means over directions and each element's atoms, are 2.55 for Sr, 2.45 for Al and −1.86 for Te. A line's dipole needn't follow from the mean Born charges, since their principal values run from 1.80 to 2.93 for Sr, from 1.99 to 3.88 for Al and from −2.32 to −1.52 for Te."]}, "run_times": {"this_property": ["r²SCAN+rVV10 finite-difference Γ-point phonons with their ground state (14 atoms, 36 k-points): 60 s on 16 vCPUs (AMD EPYC).", "r²SCAN DFPT permittivity and Born charges with their ground state (14 atoms, 36 k-points, further k-points of its own for the field's response): 38 s on 16 vCPUs (AMD EPYC).", "Together these used 26 vCPU-minutes."]}}